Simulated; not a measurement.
{"subject": "Diffusion of S in place of Rh, with one Rh vacancy, along the Σ3 (112)[1-10] symmetric tilt boundary of RhAl (CsCl type)", "series": ["Vacancies, alone or with a guest, diffusing along the Σ3 (112)[1-10] symmetric tilt boundary of RhAl (CsCl type), in which the moving element changes", "Diffusion of S in place of Rh, with one Rh vacancy, along grain boundaries of RhAl (CsCl type), in which the boundary changes"], "method": "Plane-wave PAW r²SCAN, at a cutoff of 450 eV, with no spin–orbit coupling, zero-point energy, tunnelling or entropy. The periodic cell has 192 sites and one defect, 9.9 Å from its images. Its size is fixed, as are the atoms at its second boundary, 14.8 Å away. The perfect crystal's cell has 128 sites, and meshes that are about as dense. The perfect crystal's lowest form was also relaxed in r²SCAN in a cell of 432 sites. That changes its lowest energy by -0.27 eV in r²SCAN, and the segregation energies count from there. PBEsol and RPBE take r²SCAN's change. The perfect crystal's barriers are still the smaller cell's. A learned potential proposed the defect's forms and the hops between them, some of several atoms at once, within about 4.5 Å of the boundary. An optimiser of ours then relaxed on r²SCAN's forces the forms that might be lowest, and the forms and saddles of the lowest routes, aiming at 0.03 eV/Å, on 4 k-points and with a Gaussian smearing of 0.25 eV. Those runs had no spin. It passed by those of the host's hops that the potential, corrected by the case's DFT results, put about 0.3 eV or more under their route's top. For some lesser hop it found only a path that stays under the route's top, and no saddle. Hops in which atoms pass from site to site in a ring round the cell, or that take an antisite about half its width from the rest of the defect, were left out. Each relaxed hop was traced from end to end, in steps that move no atom by more than about 1 Å, so a short one may have no points but its ends and its top. No frequencies were calculated. Each energy is a single point on 22 k-points, with a search for lower electronic states, extrapolated from a smearing of 0.15 eV. There the program solves a few k-points and interpolates to the rest, and the search's trials take a coarser mesh. The other methods are such single points on r²SCAN's deciding structures, on 22 k-points, scaled to their own volume of RhAl: PBEsol (360 eV, lengths × 0.9977) and RPBE (360 eV, lengths × 1.0142). Lengths, charges and moments are r²SCAN's. A route is a chain of hops that carries S on without end, at least partly along the named direction, and its migration barrier is its highest point over that defect's lowest form. A guest and its vacancy or extra atom travel together, within about half the cell's width, so routes on which they part are left out. Of the host's atoms only Rh was sent from site to site, so forms and routes with antisites weren't sought, though any that turned up count. They could raise or lower the barrier. Each migration barrier counts from the lowest state in its own cell, so where the boundary binds the mover it can have a higher one than the crystal and still carry more.", "known_errors": "In random cases without a gap, a second search, twice as hard and on another potential, changed the easiest direction's value by 0.03 eV on average (2% of the mean value), and by over 0.1 eV in 4 of 32, and the other direction's by 0.02 eV on average (1% of the mean value), and by over 0.1 eV in 3 of 32. In tests, mostly of metals' grain boundaries, a new search in a cell of about twice the area changed the easiest direction's value by 0.15 eV on average (8% of the mean value), and by over 0.1 eV in 7 of 12, and the other direction's by 0.13 eV on average (6% of the mean value), and by over 0.1 eV in 3 of 11. One ordered boundary or interface at 0 K isn't a real one, which is more disordered and has many routes. ", "lab_check": "Too few measurements could be compared to pass or fail our migration barriers in conducting compounds. The mean error of r²SCAN was 1.56 eV for 3 loosely measured activation energies of guests in films of TiN (205% of their size, with all of ours too high). Such measurements disagree widely, and a film may have open gaps between its grains.", "clean_boundary": {"method": "r²SCAN", "crystal": "CsCl type", "sigma": 3, "disorientation_deg": 60.0, "energy_J_m2": 0.646, "excess_volume_A": 0.18, "work_of_separation_J_m2": 3.93, "roomiest_hole_radius_A": 1.9, "roomiest_hole_radius_in_the_bulk_A": 1.67, "repeat_in_coincidence_cells": 1, "found_by": "A search of 1,212 trials on interatomic potentials, ranked by the learned PET-MAD, varied the grains' slide, the boundary's number of atoms and its repeat, at the crystal's composition. r²SCAN relaxed the lowest candidates, and this is the lowest of those that ended soundly, or the simplest that ties with it."}, "doubts": ["Some of these results are doubtful; see the notes after them."], "in_the_perfect_crystal": [{"defect": "S in place of Rh, with one Rh vacancy", "searched": {"PET-MAD": {"starts": 22, "forms": 8, "paths": 97}, "r²SCAN": {"forms": 2, "paths": 2, "further_tops_looked_at": 4}}, "forms": [{"form": "A", "S": {"neighbours_A": {"Al": [2.32, 2.33, 2.33, 2.33]}, "next_atom_beyond_those_A": 2.94, "Voronoi_volume_A3": 14.4, "from_the_nearest_Rh_site_A": 0.65, "Bader_charge_e": -1.83}, "emptiest_Rh_site_before_it_was_emptied": {"neighbours_A": {"Al": [2.58, 2.58, 2.58, 2.58, 2.58, 2.58, 2.58, 2.58], "Rh": [2.98, 2.98, 2.98, 2.98, 2.98, 2.98]}, "next_atom_beyond_those_A": 4.21, "Voronoi_volume_A3": 13.2}, "nearest_atom_to_that_site_now_A": 2.33, "S_to_that_A": 2.33, "over_the_lowest_form_eV": {"r²SCAN": 0.0}}, {"form": "B", "S": {"neighbours_A": {"Al": [2.21, 2.21, 2.72, 2.72, 2.73, 2.73], "Rh": [2.47, 2.47]}, "next_atom_beyond_those_A": 3.2, "Voronoi_volume_A3": 13.5, "from_the_nearest_Rh_site_A": 0.87, "Bader_charge_e": -1.57}, "emptiest_Rh_site_before_it_was_emptied": {"neighbours_A": {"Al": [2.58, 2.58, 2.58, 2.58, 2.58, 2.58, 2.58, 2.58], "Rh": [2.98, 2.98, 2.98, 2.98, 2.98, 2.98]}, "next_atom_beyond_those_A": 4.21, "Voronoi_volume_A3": 13.2}, "nearest_atom_to_that_site_now_A": 2.48, "S_to_that_A": 3.34, "over_the_lowest_form_eV": {"r²SCAN": 0.53}}], "main_hops": [{"hop": 1, "between_forms": ["A", "A"], "atoms_that_move_A": [["S", 1.68]], "S_at_the_top": {"neighbours_A": {"Al": [2.23, 2.23, 2.23, 2.23]}, "next_atom_beyond_those_A": 3.39, "Voronoi_volume_A3": 16.0, "Bader_charge_e": -1.8}, "top_over_its_two_ends_eV": {"r²SCAN": [0.35, 0.35]}, "top_over_the_lowest_form_eV": {"r²SCAN": 0.35}}, {"hop": 2, "between_forms": ["B", "A"], "atoms_that_move_A": [["Rh", 3.04]], "Rh_at_the_top": {"neighbours_A": {"Al": [2.31, 2.33, 2.39, 2.4], "S": [2.4]}, "next_atom_beyond_those_A": 3.23, "Voronoi_volume_A3": 16.2, "Bader_charge_e": -1.45}, "top_over_its_two_ends_eV": {"r²SCAN": [2.95, 3.48]}, "top_over_the_lowest_form_eV": {"r²SCAN": 3.48}}], "lowest_route_in_any_direction": {"hops_in_a_repeat": 5, "repeat_A": 2.98, "highest_hop": 2, "migration_barrier_eV": {"r²SCAN": 3.48, "PBEsol": 3.43, "RPBE": 3.08}}}], "at_the_boundary": [{"defect": "S in place of Rh, with one Rh vacancy", "searched": {"PET-MAD": {"starts": 76, "forms": 75, "paths": 463}, "r²SCAN": {"forms": 15, "paths": 13, "further_tops_looked_at": 8}}, "forms": [{"form": "A", "S": {"height_A": 0.0, "neighbours_A": {"Al": [2.41, 2.41, 2.68, 2.69], "Rh": [2.54, 2.54]}, "next_atom_beyond_those_A": 3.25, "Voronoi_volume_A3": 17.2, "from_the_nearest_Rh_site_A": 1.5, "Bader_charge_e": -1.52}, "emptiest_Rh_site_before_it_was_emptied": {"height_A": 1.37, "neighbours_A": {"Al": [2.5, 2.53, 2.53, 2.56, 2.6, 2.66, 2.66], "Rh": [2.75, 2.95, 2.95, 2.97, 3.03, 3.03]}, "next_atom_beyond_those_A": 3.73, "Voronoi_volume_A3": 13.7}, "nearest_atom_to_that_site_now_A": 1.5, "S_to_that_A": 1.5, "over_the_lowest_form_eV": {"r²SCAN": 0.0}}, {"form": "B", "S": {"height_A": 1.03, "neighbours_A": {"Al": [2.27, 2.38, 2.48], "Rh": [2.4]}, "next_atom_beyond_those_A": 2.8, "Voronoi_volume_A3": 15.0, "from_the_nearest_Rh_site_A": 0.7, "Bader_charge_e": -1.59}, "emptiest_Rh_site_before_it_was_emptied": {"height_A": 2.51, "neighbours_A": {"Al": [2.56, 2.56, 2.57, 2.57, 2.59, 2.59, 2.59, 2.65], "Rh": [2.95, 2.95, 2.98, 2.98, 3.0, 3.05]}, "next_atom_beyond_those_A": 4.19, "Voronoi_volume_A3": 13.3}, "nearest_atom_to_that_site_now_A": 2.47, "S_to_that_A": 2.58, "over_the_lowest_form_eV": {"r²SCAN": 0.83}}, {"form": "C", "S": {"height_A": 0.21, "neighbours_A": {"Al": [2.26, 2.4, 2.42, 2.51], "Rh": [2.3]}, "next_atom_beyond_those_A": 2.91, "Voronoi_volume_A3": 16.4, "from_the_nearest_Rh_site_A": 1.23, "Bader_charge_e": -1.67}, "emptiest_Rh_site_before_it_was_emptied": {"height_A": 1.37, "neighbours_A": {"Al": [2.5, 2.53, 2.53, 2.56, 2.6, 2.66, 2.66], "Rh": [2.75, 2.95, 2.95, 2.97, 3.03, 3.03]}, "next_atom_beyond_those_A": 3.73, "Voronoi_volume_A3": 13.7}, "nearest_atom_to_that_site_now_A": 1.93, "S_to_that_A": 1.93, "over_the_lowest_form_eV": {"r²SCAN": 1.08}}, {"form": "D", "S": {"height_A": 0.92, "neighbours_A": {"Rh": [2.33, 2.87, 2.91], "Al": [2.34, 2.45, 2.59, 2.74, 2.88]}, "next_atom_beyond_those_A": 2.95, "Voronoi_volume_A3": 14.4, "from_the_nearest_Rh_site_A": 0.61, "Bader_charge_e": -1.39}, "emptiest_Rh_site_before_it_was_emptied": {"height_A": 2.51, "neighbours_A": {"Al": [2.56, 2.56, 2.57, 2.57, 2.59, 2.59, 2.59, 2.65], "Rh": [2.95, 2.95, 2.98, 2.98, 3.0, 3.05]}, "next_atom_beyond_those_A": 4.19, "Voronoi_volume_A3": 13.3}, "nearest_atom_to_that_site_now_A": 2.36, "S_to_that_A": 4.69, "over_the_lowest_form_eV": {"r²SCAN": 1.54}}, {"form": "E", "S": {"height_A": 0.92, "neighbours_A": {"Al": [2.26, 2.27, 2.73, 2.83], "Rh": [2.39, 2.56]}, "next_atom_beyond_those_A": 2.85, "Voronoi_volume_A3": 14.5, "from_the_nearest_Rh_site_A": 0.95, "Bader_charge_e": -1.5}, "emptiest_Rh_site_before_it_was_emptied": {"height_A": 0.0, "neighbours_A": {"Al": [2.57, 2.59, 2.62, 2.62, 2.64, 2.64, 2.64, 2.64], "Rh": [3.03, 3.03, 3.03, 3.03, 3.05, 3.05]}, "next_atom_beyond_those_A": 4.21, "Voronoi_volume_A3": 14.0}, "nearest_atom_to_that_site_now_A": 2.42, "S_to_that_A": 3.35, "over_the_lowest_form_eV": {"r²SCAN": 2.04}}], "main_hops": [{"hop": 1, "between_forms": ["A", "C"], "atoms_that_move_A": [["Rh", 3.33], ["S", 1.17]], "S_at_the_top": {"height_A": 0.68, "neighbours_A": {"Rh": [2.22], "Al": [2.28, 2.51, 2.7, 2.75]}, "next_atom_beyond_those_A": 2.83, "Voronoi_volume_A3": 14.7, "Bader_charge_e": -1.4}, "top_over_its_two_ends_eV": {"r²SCAN": [3.39, 2.31]}, "top_over_the_lowest_form_eV": {"r²SCAN": 3.39}}, {"hop": 2, "between_forms": ["D", "C"], "atoms_that_move_A": [["Rh", 3.1], ["S", 2.06]], "S_at_the_top": {"height_A": 0.45, "neighbours_A": {"Rh": [2.28, 2.38], "Al": [2.29, 2.32, 2.52, 2.72]}, "next_atom_beyond_those_A": 3.19, "Voronoi_volume_A3": 15.3, "Bader_charge_e": -1.41}, "top_over_its_two_ends_eV": {"r²SCAN": [2.36, 2.83]}, "top_over_the_lowest_form_eV": {"r²SCAN": 3.9}}, {"hop": 3, "between_forms": ["E", "one that isn't listed"], "atoms_that_move_A": [["Rh", 3.01]], "Rh_at_the_top": {"height_A": 0.72, "neighbours_A": {"Al": [2.29, 2.33, 2.45, 2.58], "Rh": [2.68]}, "next_atom_beyond_those_A": 3.21, "Voronoi_volume_A3": 17.3, "Bader_charge_e": -1.74}, "top_over_the_lowest_form_eV": {"r²SCAN": 4.12}}, {"hop": 4, "between_forms": ["B", "E"], "atoms_that_move_A": [["Rh", 3.09]], "Rh_at_the_top": {"height_A": 1.28, "neighbours_A": {"Al": [2.35, 2.36, 2.43, 2.43], "S": [2.43]}, "next_atom_beyond_those_A": 3.26, "Voronoi_volume_A3": 17.0, "Bader_charge_e": -1.53}, "top_over_its_two_ends_eV": {"r²SCAN": [3.3, 2.09]}, "top_over_the_lowest_form_eV": {"r²SCAN": 4.13}}], "lowest_route_along_[1-10]": {"hops_in_a_repeat": 5, "repeat_A": {"[1-10]": 4.21, "[11-1]": 0.0}, "highest_hop": 1, "migration_barrier_eV": {"r²SCAN": 3.39, "PBEsol": 3.22, "RPBE": 2.91}}, "lowest_route_along_[11-1]": {"highest_hop": 4, "migration_barrier_eV": {"r²SCAN": 4.13, "PBEsol": 4.03, "RPBE": 3.61}}}], "result": {"in the perfect crystal": {"migration_barrier_eV": {"r²SCAN": 3.48, "PBEsol": 3.43, "RPBE": 3.08}}, "along [1-10]": {"migration_barrier_eV": {"r²SCAN": 3.39, "PBEsol": 3.22, "RPBE": 2.91}}, "along [11-1]": {"migration_barrier_eV": {"r²SCAN": 4.13, "PBEsol": 4.03, "RPBE": 3.61}}, "segregation_energy_eV_negative_if_bound": {"r²SCAN": -1.89, "PBEsol": -1.71, "RPBE": -1.53}, "easiest_top_over_the_lowest_state_in_the_perfect_crystal_eV": {"r²SCAN": 1.5, "PBEsol": 1.51, "RPBE": 1.38}, "easiest_direction_less_the_perfect_crystal_eV": {"r²SCAN": -0.09, "PBEsol": -0.21, "RPBE": -0.17}, "agreement": "The methods agree on the sign. In r²SCAN, PBEsol and RPBE the migration barrier is lower along the boundary. They span 0.12 eV, or 57% of the largest.", "with_the_segregation_energy_counted": {"about": "That difference plus the segregation energy is the change in the activation energy of the flux that this defect carries, while it's dilute and in equilibrium with the perfect crystal. A strongly bound one soon fills its sites, and then gains less. Another defect may carry more.", "easiest_direction_less_the_perfect_crystal_eV": {"r²SCAN": -1.98, "PBEsol": -1.92, "RPBE": -1.71}, "agreement": "The methods agree on the sign. In r²SCAN, PBEsol and RPBE that flux has a lower activation energy along the boundary. They span 0.27 eV, or 14% of the largest."}, "log10_rates": {"about": "The common logarithm of (kT/h) exp(−E/kT), per second, with that migration barrier as E. The prefactor is assumed, and entropies and correlation are left out, so it may be off by a few powers of ten. It's for a defect that is already there.", "at_100_C": {"easiest direction": {"r²SCAN": -32.9, "PBEsol": -30.6, "RPBE": -26.4, "spread": 6.5}, "perfect crystal": {"r²SCAN": -34.1, "PBEsol": -33.4, "RPBE": -28.7, "spread": 5.4}}, "at_400_C": {"easiest direction": {"r²SCAN": -12.2, "PBEsol": -11.0, "RPBE": -8.6, "spread": 3.6}, "perfect crystal": {"r²SCAN": -12.9, "PBEsol": -12.5, "RPBE": -9.9, "spread": 3.0}}}}, "structures": {"of": "S in place of Rh, with one Rh vacancy, at the boundary, relaxed in r²SCAN", "cell_A": [[8.4246, 5.159, 0.0], [-8.4246, 5.159, 0.0], [0.0, 0.0, 29.5467]], "boundary_at_z_A": 14.77, "symbols": "Al Al Al Al Al Al Al Al Al Al Al Al Rh Rh Rh Rh Rh Rh Rh Rh Rh Rh Rh Rh Al Al Al Al Al Al Al Al Al Al Al Al Al Al Al Al Al Al Al Al Al Al Al Al Al Al Al Al Al Al Al Al Al Al Al Al Al Al Al Al Al Al Al Al Al Al Al Al Al Al Al Al Al Al Al Al Al Al Al Al Al Al Al Al Al Al Al Al Al Al Al Al Al Al Al Al Al Al Al Al Al Al Al Al Rh Rh Rh Rh Rh Rh Rh Rh Rh Rh Rh Rh Rh Rh Rh Rh Rh Rh Rh Rh Rh Rh Rh Rh Rh Rh Rh Rh Rh Rh Rh Rh Rh Rh Rh Rh Rh Rh Rh Rh Rh Rh Rh Rh Rh Rh Rh Rh Rh Rh Rh Rh Rh Rh Rh Rh Rh Rh Rh Rh Rh Rh Rh Rh Rh Rh Rh Rh Rh Rh Rh Rh Rh Rh Rh Rh Rh Rh Rh Rh Rh Rh S", "lowest_form_A": [[-2.11, 5.2, 0.0], [-4.21, 6.93, 1.34], [-4.21, 6.93, 28.21], [2.11, 0.04, 0.0], [0.0, 1.77, 1.34], [0.0, 1.77, 28.21], [2.11, 5.2, 0.0], [0.0, 6.93, 1.34], [0.0, 6.93, 28.21], [6.32, 5.2, 0.0], [4.21, 6.93, 1.34], [4.21, 6.93, 28.21], [-2.11, 7.79, 0.0], [-4.21, 9.49, 1.37], [-4.21, 9.49, 28.17], [2.11, 2.63, 0.0], [0.0, 4.33, 1.37], [0.0, 4.33, 28.17], [2.11, 7.79, 0.0], [0.0, 9.49, 1.37], [0.0, 9.49, 28.17], [6.32, 7.79, 0.0], [4.21, 9.49, 1.37], [4.21, 9.49, 28.17], [-2.1, 8.62, 2.48], [-4.21, 5.18, 3.73], [-2.1, 6.88, 4.94], [-4.21, 8.61, 6.17], [-2.11, 5.16, 7.39], [-4.21, 6.87, 8.6], [-2.1, 8.59, 9.82], [-4.2, 10.31, 11.03], [-2.12, 6.84, 12.29], [-4.2, 8.55, 13.36], [-2.09, 10.3, 14.77], [-4.2, 8.55, 16.19], [-2.12, 6.84, 17.26], [-4.21, 10.31, 18.52], [-2.1, 8.59, 19.72], [-4.21, 6.87, 20.95], [-2.11, 5.16, 22.15], [-4.21, 8.61, 23.38], [-2.1, 6.89, 24.6], [-4.21, 5.18, 25.82], [-2.1, 8.62, 27.07], [2.11, 3.46, 2.48], [0.0, 0.02, 3.73], [2.11, 1.73, 4.94], [0.0, 3.45, 6.17], [2.12, 0.0, 7.39], [0.01, 1.71, 8.6], [2.12, 3.43, 9.82], [0.01, 5.14, 11.04], [2.14, 1.68, 12.29], [-0.02, 3.4, 13.42], [2.1, 5.14, 14.77], [-0.02, 3.4, 16.13], [2.14, 1.68, 17.26], [0.01, 5.14, 18.51], [2.12, 3.44, 19.72], [0.01, 1.71, 20.95], [2.12, 0.0, 22.16], [0.0, 3.45, 23.37], [2.11, 1.73, 24.6], [0.0, 0.02, 25.82], [2.11, 3.46, 27.07], [2.11, 8.62, 2.48], [0.0, 5.18, 3.73], [2.11, 6.89, 4.94], [0.0, 8.61, 6.17], [2.11, 5.16, 7.38], [-0.0, 6.87, 8.6], [2.11, 8.59, 9.83], [0.01, 10.3, 11.04], [2.12, 6.86, 12.29], [0.03, 8.56, 13.42], [1.99, 10.27, 14.77], [0.03, 8.56, 16.13], [2.12, 6.86, 17.26], [0.01, 10.3, 18.51], [2.11, 8.6, 19.72], [-0.0, 6.87, 20.95], [2.11, 5.16, 22.16], [0.0, 8.61, 23.37], [2.11, 6.89, 24.6], [0.0, 5.18, 25.82], [2.11, 8.62, 27.06], [6.32, 8.62, 2.48], [4.21, 5.18, 3.73], [6.32, 6.89, 4.94], [4.22, 8.61, 6.18], [6.32, 5.16, 7.38], [4.22, 6.88, 8.6], [6.33, 8.59, 9.83], [4.22, 10.35, 11.16], [6.32, 6.86, 12.28], [4.22, 8.56, 13.4], [6.46, 10.26, 14.77], [4.22, 8.56, 16.14], [6.32, 6.86, 17.26], [4.22, 10.35, 18.39], [6.33, 8.6, 19.72], [4.22, 6.88, 20.95], [6.32, 5.16, 22.16], [4.22, 8.61, 23.36], [6.32, 6.89, 24.6], [4.21, 5.18, 25.82], [6.32, 8.62, 27.06], [-2.11, 6.05, 2.51], [-4.21, 7.75, 3.77], [-2.1, 9.47, 4.95], [-4.21, 6.02, 6.18], [-2.1, 7.74, 7.39], [-4.21, 9.47, 8.58], [-2.12, 6.0, 9.82], [-4.2, 7.73, 10.99], [-2.1, 9.42, 12.26], [-1.93, 7.73, 14.77], [-2.1, 9.42, 17.29], [-4.2, 7.73, 18.55], [-2.12, 6.0, 19.72], [-4.21, 9.47, 20.97], [-2.1, 7.74, 22.16], [-4.21, 6.02, 23.37], [-2.1, 9.47, 24.59], [-4.21, 7.75, 25.77], [-2.1, 6.05, 27.04], [2.11, 0.9, 2.51], [0.0, 2.59, 3.78], [2.11, 4.31, 4.95], [0.0, 0.86, 6.18], [2.11, 2.58, 7.39], [0.0, 4.3, 8.6], [2.13, 0.84, 9.82], [0.02, 2.56, 10.98], [2.11, 4.26, 12.26], [-0.0, 0.85, 13.38], [1.95, 2.58, 14.77], [-0.0, 0.85, 16.16], [2.11, 4.26, 17.29], [0.02, 2.56, 18.56], [2.13, 0.84, 19.72], [0.0, 4.3, 20.95], [2.11, 2.58, 22.16], [0.0, 0.86, 23.37], [2.11, 4.31, 24.59], [0.0, 2.59, 25.77], [2.11, 0.9, 27.04], [2.11, 6.05, 2.51], [0.0, 7.75, 3.78], [2.11, 9.47, 4.96], [0.0, 6.02, 6.18], [2.11, 7.74, 7.39], [0.01, 9.46, 8.59], [2.11, 6.01, 9.82], [-0.0, 7.72, 10.98], [2.11, 9.43, 12.26], [0.02, 6.01, 13.38], [2.19, 7.74, 14.77], [0.02, 6.01, 16.16], [2.11, 9.43, 17.29], [-0.0, 7.72, 18.56], [2.11, 6.01, 19.73], [0.01, 9.46, 20.95], [2.11, 7.74, 22.16], [0.0, 6.02, 23.37], [2.11, 9.47, 24.59], [0.0, 7.75, 25.77], [2.11, 6.05, 27.04], [6.32, 6.05, 2.51], [4.21, 7.75, 3.77], [6.32, 9.47, 4.96], [4.22, 6.03, 6.17], [6.33, 7.74, 7.39], [4.22, 9.46, 8.6], [6.32, 6.01, 9.82], [4.22, 7.74, 11.0], [6.33, 9.43, 12.26], [4.22, 5.97, 13.4], [6.26, 7.74, 14.77], [4.22, 5.97, 16.15], [6.33, 9.43, 17.29], [4.22, 7.74, 18.55], [6.32, 6.01, 19.73], [4.22, 9.46, 20.94], [6.33, 7.74, 22.16], [4.22, 6.03, 23.38], [6.32, 9.47, 24.59], [4.21, 7.75, 25.77], [6.32, 6.05, 27.04], [-4.2, 6.6, 14.77]], "top_of_the_easiest_route_A": [[-2.11, 5.2, 0.0], [-4.21, 6.93, 1.34], [-4.21, 6.93, 28.21], [2.11, 0.04, 0.0], [0.0, 1.77, 1.34], [0.0, 1.77, 28.21], [2.11, 5.2, 0.0], [0.0, 6.93, 1.34], [0.0, 6.93, 28.21], [6.32, 5.2, 0.0], [4.21, 6.93, 1.34], [4.21, 6.93, 28.21], [-2.11, 7.79, 0.0], [-4.21, 9.49, 1.37], [-4.21, 9.49, 28.17], [2.11, 2.63, 0.0], [0.0, 4.33, 1.37], [0.0, 4.33, 28.17], [2.11, 7.79, 0.0], [0.0, 9.49, 1.37], [0.0, 9.49, 28.17], [6.32, 7.79, 0.0], [4.21, 9.49, 1.37], [4.21, 9.49, 28.17], [-2.1, 8.61, 2.48], [-4.21, 5.16, 3.73], [-2.1, 6.86, 4.94], [-4.2, 8.58, 6.17], [-2.09, 5.12, 7.38], [-4.19, 6.83, 8.6], [-2.09, 8.55, 9.82], [-4.18, 10.25, 11.04], [-2.09, 6.8, 12.27], [-4.15, 8.45, 13.47], [-2.11, 10.28, 14.78], [-4.4, 8.95, 16.13], [-2.0, 6.9, 17.45], [-4.23, 10.39, 18.52], [-2.13, 8.65, 19.74], [-4.23, 6.92, 20.93], [-2.12, 5.19, 22.18], [-4.22, 8.64, 23.38], [-2.11, 6.91, 24.61], [-4.22, 5.19, 25.82], [-2.11, 8.63, 27.07], [2.11, 3.45, 2.48], [0.01, 0.0, 3.72], [2.12, 1.7, 4.94], [0.02, 3.42, 6.17], [2.13, -0.03, 7.39], [0.03, 1.67, 8.59], [2.15, 3.38, 9.83], [0.04, 5.07, 11.02], [2.18, 1.61, 12.32], [0.02, 3.33, 13.4], [2.03, 5.16, 14.75], [-0.03, 3.43, 16.12], [2.17, 1.72, 17.22], [-0.03, 5.19, 18.54], [2.1, 3.47, 19.73], [-0.0, 1.75, 20.95], [2.1, 0.04, 22.16], [-0.01, 3.47, 23.38], [2.1, 1.75, 24.61], [-0.0, 0.03, 25.82], [2.1, 3.47, 27.07], [2.11, 8.61, 2.48], [0.01, 5.16, 3.72], [2.12, 6.86, 4.94], [0.01, 8.58, 6.17], [2.12, 5.12, 7.38], [0.01, 6.82, 8.59], [2.12, 8.54, 9.81], [0.01, 10.24, 11.03], [2.14, 6.8, 12.28], [0.02, 8.47, 13.38], [1.86, 10.21, 14.84], [-0.02, 8.58, 16.17], [2.08, 6.92, 17.28], [-0.03, 10.35, 18.52], [2.11, 8.65, 19.75], [-0.01, 6.91, 20.98], [2.1, 5.2, 22.17], [-0.01, 8.64, 23.38], [2.1, 6.91, 24.61], [-0.0, 5.19, 25.83], [2.1, 8.63, 27.07], [6.32, 8.61, 2.48], [4.22, 5.16, 3.72], [6.33, 6.86, 4.94], [4.22, 8.58, 6.17], [6.33, 5.13, 7.38], [4.23, 6.84, 8.59], [6.35, 8.54, 9.82], [4.24, 10.27, 11.1], [6.32, 6.81, 12.28], [4.22, 8.48, 13.42], [6.52, 10.25, 14.7], [4.17, 8.7, 16.11], [6.3, 6.92, 17.27], [4.2, 10.4, 18.4], [6.31, 8.64, 19.71], [4.2, 6.93, 20.96], [6.31, 5.2, 22.17], [4.21, 8.64, 23.37], [6.31, 6.91, 24.61], [4.21, 5.19, 25.82], [6.32, 8.63, 27.07], [-2.1, 6.05, 2.51], [-4.2, 7.74, 3.77], [-2.1, 9.45, 4.95], [-4.2, 5.99, 6.17], [-2.09, 7.7, 7.38], [-4.19, 9.43, 8.57], [-2.1, 5.94, 9.8], [-4.16, 7.68, 11.0], [-2.08, 9.36, 12.27], [-3.41, 6.97, 15.56], [-2.14, 9.45, 17.25], [-4.22, 7.79, 18.51], [-2.14, 6.04, 19.77], [-4.22, 9.51, 20.96], [-2.12, 7.78, 22.17], [-4.22, 6.05, 23.37], [-2.11, 9.49, 24.6], [-4.22, 7.77, 25.77], [-2.11, 6.06, 27.04], [2.11, 0.89, 2.51], [0.01, 2.58, 3.77], [2.12, 4.29, 4.95], [0.02, 0.83, 6.17], [2.13, 2.54, 7.38], [0.03, 4.25, 8.59], [2.15, 0.8, 9.82], [0.05, 2.49, 10.98], [2.17, 4.17, 12.27], [0.0, 0.78, 13.39], [1.99, 2.6, 14.82], [-0.03, 0.87, 16.18], [2.04, 4.34, 17.34], [-0.01, 2.61, 18.56], [2.11, 0.9, 19.71], [-0.01, 4.34, 20.96], [2.1, 2.62, 22.16], [-0.0, 0.89, 23.38], [2.1, 4.33, 24.6], [-0.0, 2.61, 25.77], [2.1, 0.9, 27.04], [2.11, 6.04, 2.51], [0.01, 7.74, 3.77], [2.12, 9.45, 4.95], [0.01, 5.99, 6.17], [2.12, 7.7, 7.38], [0.02, 9.42, 8.59], [2.13, 5.96, 9.81], [-0.02, 7.65, 10.95], [2.09, 9.34, 12.18], [0.03, 5.95, 13.33], [2.06, 7.72, 14.78], [-0.03, 6.06, 16.17], [2.08, 9.47, 17.33], [-0.0, 7.78, 18.61], [2.1, 6.06, 19.75], [-0.01, 9.51, 20.96], [2.1, 7.78, 22.18], [-0.01, 6.05, 23.38], [2.1, 9.49, 24.6], [-0.0, 7.77, 25.78], [2.1, 6.06, 27.04], [6.32, 6.04, 2.51], [4.22, 7.74, 3.77], [6.33, 9.45, 4.95], [4.22, 6.0, 6.16], [6.34, 7.71, 7.37], [4.23, 9.41, 8.59], [6.34, 5.97, 9.8], [4.24, 7.69, 11.0], [6.38, 9.37, 12.21], [4.24, 5.9, 13.43], [6.28, 7.73, 14.77], [4.18, 6.16, 16.18], [6.29, 9.5, 17.25], [4.2, 7.82, 18.55], [6.3, 6.06, 19.74], [4.2, 9.51, 20.96], [6.31, 7.78, 22.17], [4.21, 6.05, 23.38], [6.31, 9.49, 24.6], [4.21, 7.77, 25.78], [6.32, 6.06, 27.04], [-4.51, 5.71, 14.09]]}, "notes_on_the_results": {"doubts": ["For S in place of Rh, with one Rh vacancy, at the boundary: its route along [11-1] passes a form with an atom on another element's site, and such routes weren't sought systematically."]}, "run_times": ["search for forms and paths on the learned potential PET-MAD, 2 runs (191 atoms): 56 to 5,825 s each on 16 vCPUs (AMD EPYC, AMD EPYC 9755).", "r²SCAN relaxations of forms, paths and saddles in the DFT code, 39 runs (127 to 191 atoms): 157 to 12,304 s each on 8 vCPUs (AMD EPYC, Intel Xeon).", "search for forms and paths on the learned potential PET-MAD, 14 runs (127 to 191 atoms): 2 to 3,335 s each on 8 vCPUs (AMD EPYC, AMD EPYC 9755, Intel Xeon).", "force constants on the learned potential PET-MAD, from which DFT's optimiser starts, 3 runs (191 atoms): 51 to 84 s each on 8 vCPUs (AMD EPYC, Intel Xeon).", "r²SCAN relaxations of forms, paths and saddles in the DFT code, 3 runs (191 atoms): 35 to 43 s each on one H100.", "r²SCAN single point, with a search for lower electronic states, in the DFT code, 10 runs (128 to 192 atoms): 207 to 1,331 s each on 16 vCPUs (AMD EPYC, AMD EPYC 9755, Intel Xeon).", "r²SCAN single point, with a search for lower electronic states, in the DFT code, 8 runs (127 to 432 atoms): 29 to 127 s each on one H100.", "PBEsol stresses of the perfect crystal, for its lattice, in the DFT code (2 atoms): 10 s on 16 vCPUs (AMD EPYC).", "PBEsol single point, with a search for lower electronic states, in the DFT code, 6 runs (127 to 191 atoms): 16 to 33 s each on one H100.", "RPBE stresses of the perfect crystal, for its lattice, in the DFT code (2 atoms): 8 s on 16 vCPUs (AMD EPYC).", "RPBE single point, with a search for lower electronic states, in the DFT code, 6 runs (127 to 191 atoms): 18 to 30 s each on one H100.", "PBEsol single point, with a search for lower electronic states, in the DFT code, 2 runs (128 to 192 atoms): 87 to 437 s each on 16 vCPUs (AMD EPYC).", "RPBE single point, with a search for lower electronic states, in the DFT code, 2 runs (128 to 192 atoms): 80 to 378 s each on 16 vCPUs (AMD EPYC).", "r²SCAN relaxation (127 atoms): 99 s on 8 vCPUs (AMD EPYC).", "r²SCAN relaxation (431 atoms): 21 s on one H100."]}